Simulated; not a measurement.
{"series": "Adsorption of HfI4 on TiN(111)", "what_changes": "how the surface is ended", "about": "These values are gathered from the members' own records, and the series may have further members that aren't given here. A pair of members is compared in the methods that have both. The methods disagree on it if two put it in opposite orders, each by more than any stated margin, and it's otherwise too close to tell if one is within that margin. Signs are counted likewise. A percentage is null where the mean size is within the margin. Agreement between methods doesn't show that they're right.", "quantities": [{"quantity": "adsorption energy, in eV", "methods_and_checks": ["Plane-wave PAW DFT, with one adsorbate in a periodic slab's cell. A learned potential proposed the poses, r²SCAN+rVV10 relaxed the best, and the other functionals took its lowest structure, which they relaxed again on metals and left as it was elsewhere, so another form may be lower in them. Each value is for the lowest structure found in which the adsorbate stays whole, counted from the clean slab and the free adsorbate, and is negative for binding. A member that reacted in every start, or in effect in its lowest structure, is missing. Reactions weren't searched for and no barrier was calculated, so a member with no remark on a lower product may be only metastable too. Members can also differ in their cell, as each one's coverage shows, and unlike surfaces in their slab's thickness and in how fully they're ended."], "members": [{"member": "TiN(111), with a full layer of NH in the places of the next N", "note": "1.1 per nm²; Hf bonded to the surface's N at 2.24 Å, hydrogen-bonded; its class is unchecked against measurements", "r²SCAN+rVV10": -1.91, "rev-vdW-DF2": -1.71, "vdW-DF2": -0.58}, {"member": "TiN(111), with a full layer of O in the places of the next N", "note": "1.1 per nm²; Hf bonded to the surface's O at 1.99 Å, with 3 Ti–N bonds of the slab opened; the search also met a lower product of a reaction, at -1.78 eV in r²SCAN+rVV10; its class is unchecked against measurements", "r²SCAN+rVV10": -0.66, "rev-vdW-DF2": -0.48, "vdW-DF2": -0.84}, {"member": "TiN(111), with a full layer of O in the places of the next N, and H on one O in three", "note": "1.1 per nm²; Hf bonded to the surface's O at 2.02 Å, hydrogen-bonded; its class is unchecked against measurements", "r²SCAN+rVV10": -1.44, "rev-vdW-DF2": -1.24, "vdW-DF2": -0.89}], "agreement": {"margin": 0.05, "all methods": {"on_each_member's_sign": {"agree": 3, "disagree": 0}, "on_each_pair's_order": {"agree": 0, "disagree": 2, "too_close_to_tell": 1}}, "rev-vdW-DF2 against r²SCAN+rVV10": {"on_each_member's_sign": {"agree": 3, "disagree": 0}, "on_each_pair's_order": {"agree": 3, "disagree": 0}, "mean_difference": 0.193, "mean_absolute_difference_as_percent_of_the_mean_size": 14.5, "mean_absolute_difference_in_changes_between_members_as_percent_of_their_mean_size": 1.6}, "vdW-DF2 against r²SCAN+rVV10": {"on_each_member's_sign": {"agree": 3, "disagree": 0}, "on_each_pair's_order": {"agree": 0, "disagree": 2, "too_close_to_tell": 1}, "mean_difference": 0.567, "mean_absolute_difference_as_percent_of_the_mean_size": 51.4, "mean_absolute_difference_in_changes_between_members_as_percent_of_their_mean_size": 120.8}}}]}